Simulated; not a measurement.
{"material": "P4₂/m La₂Pd₂O₅(100) on Pmc2₁ AlInN₂(110) [wurtzite (10-10)]", "family": "junctions of semiconductors and insulators", "design": {"substrate": "AlInN2", "film": "La2Pd2O5", "fit": 1}, "method": "One abrupt interface between two stoichiometric slabs in vacuum, at 0 K, with the film strained to the substrate. Indices are on the axes of each space group's standard setting. Each crystal was relaxed beforehand in r²SCAN+rVV10 in VASP. The learned potential PET-MAD ranked its faces and endings, and with D3 chose the arrangement, and but for magnetic metals and some other magnets set the film's thinning and inner displacements and each slab's far face, which DFT holds as they are. r²SCAN+rVV10 in our DFT code (PAW, 480 eV, dipole correction) relaxed up to 6 Å on each side of the interface, and the same atoms of each slab alone, for up to three pairs of endings. The values are those of the pair with the highest work of separation less the cost of its two cuts, which is the potential's less what the bare slabs gain in DFT. Band edges are those of the unstrained bulk crystals in HSE06, plus any spin–orbit shift from r²SCAN in VASP, lined up by the atoms' potentials in each slab's middle, and followed to the interface along any field there.", "check_against_measurements": {"summary": "The valence offsets were compared with published measurements on 103 pairs, whatever face was measured, and the conduction offsets on 40, many of them derived from measured gaps. They were 0.91 and 0.93 eV off (root mean square). Half of the valence offsets were within 0.38 eV, but 19 missed by over 1 eV, and the worst by 3.9 eV. Sorted afterwards, those with a face that is said to be made neutral by a partly filled plane, or with a warning of a field, did no better than predicting no change, and those with a gap of over 6 eV were about 1.2 eV off. The work and the dipole are unchecked. About a fifth of the library was added after this comparison: most of its magnets, ordered alloys and semimetals, every crystal of over 24 atoms, and those with Pr, Nd or a noble gas.", "properties": {"valence offset": {"bar": "missed, with a mean error in a change of 0.92 eV, against a bar of 0.35 and 1.76 for predicting no change", "least_change_taken_as_resolved": "0.95 eV"}, "conduction offset": {"bar": "missed, with a mean error in a change of 0.70 eV, against a bar of 0.35 and 1.42 for predicting no change", "least_change_taken_as_resolved": "0.95 eV"}}}, "warnings": ["AlInN₂ is a small ordered cell, which stands for a crystal whose mixed atoms are usually disordered. Its gap and band edges may differ from a random one's by a few tenths of an eV.", "Nothing tests how far the two crystals would react in time, or whether this interface could be grown. Other faces, endings or oxygen contents can give very different values."], "caution": "Some of these results are doubtful; see the notes after them.", "substrate": {"formula": "AlInN2", "space_group": "Pmc2_1", "lattice_lengths_A": [3.288, 5.762, 5.368], "face": "(110)", "cells_in_the_ending": 1, "outer_planes_before_relaxing": "AlInN₂, AlInN₂ at 1.0 Å, AlInN₂ at 2.9 Å", "on_the_relaxed_bare_face": "each element's outermost atom lies at a depth of 0.0 Å for N, 0.0 Å for In and 0.3 Å for Al", "hse06_gap_eV": 2.51, "r2scan_rvv10_gap_without_spin_orbit_coupling_eV": 1.75, "spin_orbit_coupling_included": true, "bare_ionisation_energy_eV": 6.1, "bare_electron_affinity_eV": 3.59}, "film": {"formula": "La2Pd2O5", "space_group": "P4_2/m", "lattice_lengths_A": [6.678, 6.678, 5.611], "face": "(100)", "cells_in_the_ending": 1, "outer_planes_before_relaxing": "O, La at 0.7 Å, O₂ at 1.3 Å, La at 1.8 Å (the cut goes through a plane of O₂, and leaves it partly filled, with O)", "on_the_relaxed_bare_face": "each element's outermost atom lies at a depth of 0.0 Å for O, 0.7 Å for La and 2.0 Å for Pd", "note": "The lattice lengths are the unstrained crystal's, and the bare levels the strained film's.", "hse06_gap_eV": 2.86, "r2scan_rvv10_gap_without_spin_orbit_coupling_eV": 1.48, "spin_orbit_coupling_included": true, "bare_ionisation_energy_eV": 5.46, "bare_electron_affinity_eV": 2.6}, "fit": "1 cell of La₂Pd₂O₅(100) on 1 of AlInN₂(110), with [001] along [001], in 35.6 Å² and 128 atoms; the film is strained by −0.7% and −4.3% in the plane and +2.7% along its normal", "values": {"valence_offset_eV": -0.42, "conduction_offset_eV": -0.08, "work_of_separation_J_per_m2": 2.21, "shortest_distance_across_A": 1.76, "interface_dipole_eV": -1.06, "alignment": "between types I and II, as the two conduction edges are nearly level"}, "standard_errors": {}, "definitions": {"valence_offset_eV": "The film's valence edge less the substrate's.", "conduction_offset_eV": "The film's conduction edge less the substrate's.", "work_of_separation_J_per_m2": "The energy to part the interface into two relaxed slabs, with the film still strained.", "shortest_distance_across_A": "The shortest distance between an atom of the substrate and one of the film.", "interface_dipole_eV": "How far joining raises the film's levels against the substrate's, from where a common vacuum level puts them."}, "search": ["the learned potential PET-MAD, with D3's dispersion, relaxed 32 placings, and has a work of separation of 2.21 J/m² for this one", "AlInN₂ ends, before relaxing and in one cell of its face, in AlInN₂, AlInN₂ at 1.0 Å, AlInN₂ at 2.9 Å", "La₂Pd₂O₅ ends, before relaxing and in one cell of its face, in O, La at 0.7 Å, O₂ at 1.3 Å, La at 1.8 Å (the cut goes through a plane of O₂, and leaves it partly filled, with O)", "AlInN₂'s indices are on its ordered cell's axes, and its (110) is the (10-10) face of its parent wurtzite"], "other_endings": [], "bonding": "shortest distance across 1.76 Å (O–Al, the film's atom first); contacts within 1.17 times their covalent radii and 0.7 Å of both atoms' shortest: O–Al 2.8 per nm² at 1.76 Å, La–N 8.4 per nm² at 2.60–3.20 Å, La–Al 2.8 per nm² at 3.06 Å", "structure": {"cell_A": [[5.368, 0.0, 0.0], [0.0, 6.634, 0.0], [0.0, 0.0, 60.48]], "symbols": "N In Al N N Al In N N In Al N N Al In N N In Al N N Al In N N In Al N N Al In N N In Al N N Al In N N In Al N N Al In N N In Al N N Al In N O La O O La Pd O O Pd Pd O O Pd La O O La O O La O O La Pd Pd O O Pd O O Pd La O O La O O La O O La Pd Pd O O Pd O O Pd La O O La O O La O O La Pd Pd O O Pd O O Pd La O O La O", "substrate_atoms": 56, "positions_from_the_learned_potential_A": [[4.82, 4.43, 6.94], [2.78, 4.37, 6.96], [2.8, 0.99, 7.24], [4.52, 0.83, 6.93], [1.85, 6.12, 7.67], [5.33, 6.02, 7.74], [5.32, 2.57, 7.73], [2.12, 2.56, 7.9], [4.87, 6.08, 9.66], [2.69, 5.98, 9.73], [2.7, 2.61, 9.77], [4.57, 2.47, 9.79], [1.89, 1.12, 10.56], [5.37, 1.01, 10.64], [5.35, 4.24, 10.66], [2.16, 4.17, 10.73], [4.87, 1.07, 12.5], [2.69, 1.0, 12.53], [2.7, 4.24, 12.58], [4.57, 4.1, 12.65], [1.89, 2.76, 13.42], [0.01, 2.63, 13.5], [0.0, 5.87, 13.54], [2.19, 5.8, 13.58], [4.87, 2.69, 15.35], [2.69, 2.63, 15.39], [2.7, 5.87, 15.43], [4.57, 5.73, 15.51], [1.89, 4.39, 16.28], [0.01, 4.26, 16.35], [0.0, 0.86, 16.4], [2.19, 0.8, 16.43], [4.87, 4.32, 18.21], [2.69, 4.26, 18.25], [2.7, 0.86, 18.29], [4.57, 0.73, 18.37], [1.89, 6.02, 19.13], [0.01, 5.89, 19.21], [0.0, 2.49, 19.25], [2.19, 2.43, 19.29], [4.86, 5.97, 21.06], [2.67, 5.92, 21.12], [2.69, 2.47, 21.13], [4.58, 2.38, 21.23], [1.9, 1.03, 22.04], [0.02, 0.89, 22.04], [5.35, 4.15, 22.08], [2.16, 4.05, 22.06], [4.84, 0.96, 23.87], [2.67, 0.94, 24.1], [2.62, 4.11, 23.88], [4.52, 4.05, 24.11], [1.86, 2.74, 24.93], [0.01, 2.52, 24.83], [0.08, 5.81, 24.85], [2.16, 5.64, 24.85], [4.61, 1.49, 53.55], [3.17, 0.04, 52.85], [4.35, 4.69, 52.25], [1.69, 4.61, 52.3], [0.23, 2.64, 51.96], [0.39, 5.92, 51.5], [1.73, 0.7, 50.98], [4.42, 0.64, 50.86], [3.0, 4.0, 50.92], [3.03, 6.58, 49.58], [4.39, 3.28, 49.64], [1.65, 3.29, 49.61], [0.33, 4.66, 48.96], [0.35, 1.32, 48.66], [1.71, 5.94, 48.21], [4.33, 5.93, 48.19], [3.03, 3.75, 47.57], [4.38, 1.98, 46.84], [1.68, 1.98, 46.84], [3.03, 0.22, 46.11], [4.33, 4.67, 45.48], [1.72, 4.66, 45.48], [0.34, 2.66, 45.02], [0.34, 5.93, 44.7], [3.03, 4.02, 44.08], [1.66, 0.66, 44.06], [4.39, 0.66, 44.05], [3.03, 6.58, 42.75], [4.4, 3.31, 42.76], [1.66, 3.3, 42.76], [0.35, 4.67, 42.12], [0.34, 1.31, 41.81], [1.73, 5.94, 41.34], [4.33, 5.94, 41.34], [3.03, 3.75, 40.71], [4.38, 1.98, 39.98], [1.68, 1.98, 39.98], [3.03, 0.22, 39.26], [4.33, 4.67, 38.62], [1.72, 4.66, 38.62], [0.34, 2.66, 38.16], [0.34, 5.93, 37.84], [3.03, 4.02, 37.22], [1.66, 0.66, 37.2], [4.39, 0.66, 37.2], [3.03, 6.58, 35.89], [4.4, 3.31, 35.91], [1.66, 3.3, 35.91], [0.35, 4.67, 35.26], [0.34, 1.31, 34.95], [1.73, 5.94, 34.48], [4.33, 5.94, 34.48], [3.03, 3.75, 33.85], [4.38, 1.98, 33.13], [1.68, 1.98, 33.12], [3.03, 0.22, 32.4], [4.31, 4.66, 31.74], [1.7, 4.66, 31.76], [0.34, 2.67, 31.31], [0.34, 5.94, 31.0], [3.0, 4.02, 30.34], [1.67, 0.67, 30.37], [4.41, 0.69, 30.31], [3.01, 6.6, 29.03], [4.35, 3.31, 29.06], [1.66, 3.29, 28.99], [0.3, 4.68, 28.44], [0.27, 1.33, 28.16], [1.64, 5.98, 27.75], [4.34, 5.94, 27.6], [2.96, 4.0, 26.92], [4.66, 2.37, 26.42]], "relaxed_positions_A": [[4.82, 4.43, 6.94], [2.78, 4.37, 6.96], [2.8, 0.99, 7.24], [4.52, 0.83, 6.93], [1.85, 6.12, 7.67], [5.33, 6.02, 7.74], [5.32, 2.57, 7.73], [2.12, 2.56, 7.9], [4.87, 6.08, 9.66], [2.69, 5.98, 9.73], [2.7, 2.61, 9.77], [4.57, 2.47, 9.79], [1.89, 1.12, 10.56], [5.37, 1.01, 10.64], [5.35, 4.24, 10.66], [2.16, 4.17, 10.73], [4.87, 1.07, 12.5], [2.69, 1.0, 12.53], [2.7, 4.24, 12.58], [4.57, 4.1, 12.65], [1.89, 2.76, 13.42], [0.01, 2.63, 13.5], [0.0, 5.87, 13.54], [2.19, 5.8, 13.58], [4.87, 2.69, 15.35], [2.69, 2.63, 15.39], [2.7, 5.87, 15.43], [4.57, 5.73, 15.51], [1.89, 4.39, 16.28], [0.01, 4.26, 16.35], [0.0, 0.86, 16.4], [2.19, 0.8, 16.43], [4.87, 4.32, 18.21], [2.69, 4.26, 18.25], [2.7, 0.86, 18.29], [4.57, 0.73, 18.37], [1.89, 6.02, 19.13], [0.01, 5.89, 19.21], [0.0, 2.49, 19.25], [2.19, 2.43, 19.29], [4.86, 5.97, 21.06], [2.67, 5.93, 21.12], [2.68, 2.47, 21.14], [4.57, 2.38, 21.23], [1.9, 1.04, 22.05], [0.02, 0.89, 22.05], [5.35, 4.15, 22.1], [2.16, 4.05, 22.06], [4.84, 0.96, 23.88], [2.67, 0.95, 24.12], [2.61, 4.12, 23.88], [4.51, 4.06, 24.13], [1.85, 2.75, 24.94], [0.0, 2.52, 24.83], [0.07, 5.82, 24.89], [2.15, 5.64, 24.85], [4.61, 1.48, 53.55], [3.18, 0.03, 52.84], [4.35, 4.69, 52.24], [1.69, 4.61, 52.29], [0.23, 2.64, 51.95], [0.4, 5.91, 51.5], [1.73, 0.69, 50.97], [4.42, 0.64, 50.85], [3.0, 4.0, 50.91], [3.03, 6.58, 49.58], [4.39, 3.28, 49.64], [1.65, 3.28, 49.61], [0.34, 4.65, 48.96], [0.35, 1.32, 48.66], [1.71, 5.94, 48.2], [4.33, 5.93, 48.19], [3.03, 3.74, 47.56], [4.38, 1.98, 46.83], [1.68, 1.98, 46.83], [3.03, 0.22, 46.11], [4.33, 4.66, 45.47], [1.72, 4.66, 45.47], [0.35, 2.66, 45.01], [0.34, 5.92, 44.69], [3.03, 4.01, 44.07], [1.66, 0.65, 44.05], [4.39, 0.65, 44.05], [3.03, 6.57, 42.74], [4.4, 3.31, 42.76], [1.66, 3.3, 42.76], [0.35, 4.67, 42.11], [0.35, 1.3, 41.8], [1.73, 5.93, 41.33], [4.33, 5.93, 41.33], [3.03, 3.74, 40.7], [4.38, 1.98, 39.98], [1.68, 1.98, 39.97], [3.03, 0.22, 39.25], [4.33, 4.66, 38.61], [1.72, 4.66, 38.61], [0.35, 2.66, 38.15], [0.34, 5.92, 37.84], [3.03, 4.01, 37.21], [1.66, 0.65, 37.19], [4.39, 0.65, 37.19], [3.03, 6.57, 35.88], [4.4, 3.31, 35.9], [1.66, 3.3, 35.9], [0.35, 4.67, 35.25], [0.35, 1.3, 34.94], [1.73, 5.93, 34.48], [4.33, 5.93, 34.48], [3.03, 3.74, 33.84], [4.38, 1.98, 33.12], [1.68, 1.98, 33.12], [3.03, 0.22, 32.39], [4.32, 4.67, 31.75], [1.71, 4.68, 31.77], [0.34, 2.68, 31.31], [0.34, 5.95, 30.99], [3.0, 4.03, 30.35], [1.67, 0.68, 30.36], [4.41, 0.69, 30.31], [3.01, 6.59, 29.02], [4.35, 3.31, 29.06], [1.66, 3.3, 29.01], [0.31, 4.68, 28.43], [0.26, 1.32, 28.16], [1.64, 5.99, 27.73], [4.34, 5.94, 27.58], [2.96, 4.0, 26.92], [4.64, 2.35, 26.42]], "largest_force_eV_per_A": 0.011}, "notes_on_the_results": {"warnings": ["La₂Pd₂O₅'s bare levels, and so the dipole, are those of its partly filled plane, and may be far from a real surface's. So may the line-up, where the crystals hardly bond.", "The joined cell has rearranged, moving an atom of O in La₂Pd₂O₅ by 2.4 Å, and another search could end elsewhere."]}, "run_times": ["structure search with the learned potential PET-MAD and D3 (128 atoms): 235 s on 16 vCPUs (AMD EPYC).", "r²SCAN+rVV10 potentials and edges of a bulk crystal in our DFT code, 2 runs (8 to 18 atoms): 5 to 8 s each on 16 vCPUs (AMD EPYC).", "HSE06 band edges of a bulk crystal in our DFT code, 2 runs (8 to 18 atoms): 9 to 20 s each on 16 vCPUs (AMD EPYC, Intel Xeon).", "r²SCAN+rVV10 relaxation of a slab in our DFT code, 3 runs (56 to 128 atoms): 54 to 826 s each on 16 vCPUs (AMD EPYC, Intel Xeon).", "r²SCAN+rVV10 single point of a slab in our DFT code, 3 runs (56 to 128 atoms): 19 to 159 s each on 16 vCPUs (AMD EPYC, Intel Xeon)."]}